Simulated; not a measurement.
{"formula": "Ti4CrCo10Ge5", "space_group": "R-3m", "property": "orbital make-up of the electronic states", "method": {"name": "r²SCAN, with Löwdin's projections of the states", "program": "our DFT code", "known_error": "In our tests on 61 crystals, our DFT code and VASP agreed within 0.05 eV on a centre and 1 point on a share nine times in ten, but another choice of orbitals often changes a share by 10 to 60% of itself, and typically moves a centre by 0.1 eV, or by 0.3 for an early metal's d and 0.7 for a metal's p."}, "notes": ["Our DFT code projects the states on free atoms' orbitals, made orthogonal by Löwdin's method, and our own script averages over energy, so counts and shares are approximate.", "A shell's centre is the mean energy of the middle 80% of its filled states, over all its element's atoms, and its marks are the means around their 10% and 90% points. Its count includes its share of the bonds, so a formally empty shell has one too.", "Energies are from the Fermi level, and states are counted down to −12 eV, or −17 for Ti 3d, Cr 3d, Ge 4s and Ge 4p. A shell may have gaps between its marks, so its centre is a mean and needn't be a level. Weight in a distant band can pull a mark far out, and the centre too.", "Densities of states are of both spins, and are converged to about 5%, except beside narrow peaks and in dips. Those at the Fermi level are averaged over about 0.1 eV, so beside a steep edge they take in its tail.", "The rest of the states lies in shells that aren't named, such as most elements' outer s, or in no orbital, as between the atoms. Most metals' empty p shells aren't projected on, so their neighbours' counts and shares take in part of that weight.", "The remaining notes are on the crystal's structure and ground state.", "r²SCAN can give a metal moments that are too large, or that the real one lacks, and can choose the wrong order."], "values": {"filled_shells": {"Ti 3d": {"electrons_per_atom": 3.0, "centre_eV": -2.7, "lower_mark_eV": -5.7, "upper_mark_eV": -0.9}, "Cr 3d": {"electrons_per_atom": 5.1, "centre_eV": -1.93, "lower_mark_eV": -4.9, "upper_mark_eV": -0.4}, "Co 3d": {"electrons_per_atom": 7.9, "centre_eV": -2.29, "lower_mark_eV": -4.2, "upper_mark_eV": -1.0}, "Ge 4s": {"electrons_per_atom": 1.4, "centre_eV": -10.22, "lower_mark_eV": -11.3, "upper_mark_eV": -6.2}, "Ge 4p": {"electrons_per_atom": 3.3, "centre_eV": -4.57, "lower_mark_eV": -6.5, "upper_mark_eV": -1.6}}, "states_at_the_fermi_level_per_eV_per_atom": 0.25, "mean_states_per_eV_per_atom_in_ranges_from_the_fermi_level": {"−1.5 to 0 eV": 0.94, "−0.3 to 0 eV": 0.29, "0 to 0.3 eV": 0.18, "0 to 1.5 eV": 0.62}, "shares_at_the_fermi_level_percent": {"Co 3d": 33, "Ti 3d": 30, "Cr 3d": 17, "Ge 4p": 11, "Ge 4s": 1, "the rest": 7}, "states_at_the_fermi_level_per_eV_per_atom_of_its_element": {"Ti 3d": 0.38, "Cr 3d": 0.87, "Co 3d": 0.17, "Ge 4s": 0.012, "Ge 4p": 0.11}}, "structure": {"cell": {"a": 4.089, "c": 50.053}, "sites": [["Ti", "6c", 0, 0, 0.2002], ["Ti", "6c", 0, 0, 0.3993], ["Cr", "3a", 0, 0, 0], ["Co", "6c", 0, 0, 0.0498], ["Co", "6c", 0, 0, 0.1499], ["Co", "6c", 0, 0, 0.2504], ["Co", "6c", 0, 0, 0.3501], ["Co", "6c", 0, 0, 0.4498], ["Ge", "3b", 0, 0, 0.5], ["Ge", "6c", 0, 0, 0.0995], ["Ge", "6c", 0, 0, 0.301]], "relaxed_in": "r²SCAN", "starting_structure": "a guess, made by putting other elements into another crystal's structure, and relaxing or resizing it with learned potentials"}, "ground_state": {"method": "r²SCAN", "program": "our DFT code", "energy_above_hull_meV_per_atom": 0, "magnetic_order": "ferromagnetic"}, "notes_on_the_results": {"notes": ["Within 1.5 eV of the Fermi level the density of states, per eV and atom and averaged over about 0.1 eV, is highest (2.05) at −1.30 eV. It stays above half of that from −2.78 to −0.83 eV, which reaches beyond those 1.5 eV. Within 1.5 eV of the Fermi level it is lowest (0.17) at +0.20 eV."]}, "run_times": {"this_property": ["Our DFT code, r²SCAN single point with density of states (20 atoms, 10×10×10 k-mesh, 19×19×19 k-mesh for the density of states, spin-polarised): 6.5 min on 16 vCPUs (AMD EPYC)."]}}